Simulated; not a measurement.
{"property": "segregation of a dopant, solute or vacancy to a planar fault", "host": "AlN", "host_structure": "wurtzite", "fault": "prismatic stacking fault on (1 1 -2 0), with a shift of 1/2[1 -1 0 1]", "guest": "O on a site of N, at a charge of +1", "series": ["Guests on sites of N at the prismatic stacking fault on (1 1 -2 0), with a shift of 1/2[1 -1 0 1] in wurtzite AlN"], "definition": "A segregation energy is that of the cell with the guest at a site, less that with it at the reference, 11.8 Å from the fault's middle. A negative one means that the fault binds the guest. The cell has a uniform background of opposite charge, and no free carriers. The record is for this charge alone, which needn't be the stable one.", "method": "r²SCAN, with plane waves and PAW, in a fixed periodic cell of 240 sites, in which the faults lie 23 Å apart and the guest 10.0 Å from its images. The learned potential PET-MAD, which knows no charge, relaxed 24 starts, with the guest or its neighbours pushed off each site. r²SCAN relaxed every atom, from each ideal site, shaken and without symmetry. The plane waves faded out smoothly about a cutoff of 540 eV, with Gaussian smearing of 0.01 eV, and energies are taken to zero width. The k-mesh was 2×2×1, shifted off Γ. The DFT code's search for lower electronic states ran on each final structure, and included magnetic ones. HSE06 and PBEsol repeated the main sites as single points on r²SCAN's structures, at 510 and 510 eV. The structures were scaled by 1.002 for PBEsol, which brings the pure host to that functional's own volume. There is no spin–orbit coupling, and no vibration or temperature. Neighbours are listed out to 2.30 Å, or to 1.22 times the nearest one's distance if that is more.", "known_errors": "No segregation energy has been checked against a measurement. Wider or longer cells moved ten guests' energies by 0.003 eV (3%) on average, and at most by 0.019. A search with about three times the starts, and harder shakes, changed one of 32 cases drawn at random by over 0.01 eV: an interstitial H, by 0.08. None of those guests had a lone pair.", "segregation_energy_on_the_site_nearest_the_fault's_middle_eV": {"r2SCAN": -0.267, "HSE06": -0.27, "PBEsol": -0.26}, "agreement": "The methods agree on the sign. They span 0.01, or 4% of their mean size.", "sites": [{"height_ang": -0.9, "segregation_energy_eV": {"r2SCAN": -0.267, "HSE06": -0.27, "PBEsol": -0.26}, "r2SCAN": {"without_the_guest": {"neighbours_ang": "1 Al at 1.845, 2 Al at 1.898, 1 Al at 1.947", "bader_charge_e": -2.49}, "neighbours_ang": "1 Al at 1.878, 1 Al at 1.951, 1 Al at 1.977, 1 Al at 2.048", "move_off_the_site_ang": 0.03, "bader_charge_e": -1.79, "gap_on_a_mesh_that_misses_the_band_edges_eV": 4.8}}, {"height_ang": -2.43, "segregation_energy_eV": {"r2SCAN": 0.056, "HSE06": 0.055, "PBEsol": 0.048}, "r2SCAN": {"without_the_guest": {"neighbours_ang": "1 Al at 1.863, 1 Al at 1.879, 2 Al at 1.892", "bader_charge_e": -2.51}, "neighbours_ang": "1 Al at 1.909, 1 Al at 1.939, 1 Al at 1.960, 1 Al at 1.966", "move_off_the_site_ang": 0.0, "bader_charge_e": -1.8, "gap_on_a_mesh_that_misses_the_band_edges_eV": 4.86}}, {"height_ang": -3.98, "segregation_energy_eV": {"r2SCAN": -0.019}, "r2SCAN": {"without_the_guest": {"neighbours_ang": "2 Al at 1.886, 2 Al at 1.898", "bader_charge_e": -2.5}, "neighbours_ang": "2 Al at 1.950, 1 Al at 1.966, 1 Al at 1.974", "move_off_the_site_ang": 0.0, "bader_charge_e": -1.8, "gap_on_a_mesh_that_misses_the_band_edges_eV": 4.98}}, {"height_ang": -5.53, "segregation_energy_eV": {"r2SCAN": 0.004}, "r2SCAN": {"without_the_guest": {"neighbours_ang": "3 Al at 1.889, 1 Al at 1.900", "bader_charge_e": -2.5}, "neighbours_ang": "3 Al at 1.955, 1 Al at 1.970", "move_off_the_site_ang": 0.0, "bader_charge_e": -1.8, "gap_on_a_mesh_that_misses_the_band_edges_eV": 5.01}}, {"height_ang": -10.19, "segregation_energy_eV": {"r2SCAN": 0.0}, "r2SCAN": {"without_the_guest": {"neighbours_ang": "3 Al at 1.888, 1 Al at 1.900", "bader_charge_e": -2.5}, "neighbours_ang": "3 Al at 1.954, 1 Al at 1.969", "move_off_the_site_ang": 0.0, "bader_charge_e": -1.8, "gap_on_a_mesh_that_misses_the_band_edges_eV": 5.07}}, {"height_ang": 11.75, "role": "the reference", "stands_at_eV": 0.0, "r2SCAN": {"without_the_guest": {"neighbours_ang": "3 Al at 1.888, 1 Al at 1.900", "bader_charge_e": -2.5}, "neighbours_ang": "3 Al at 1.954, 1 Al at 1.969", "move_off_the_site_ang": 0.0, "bader_charge_e": -1.8, "gap_on_a_mesh_that_misses_the_band_edges_eV": 5.07}}], "clean_fault_r2SCAN": {"energy_mJ_per_m2": 1136, "expansion_along_the_normal_ang": 0.19, "volume_for_each_site_ang3": 10.49}, "perfect_crystal_r2SCAN": {"space_group": "P6_3mc (186)", "unstrained_cell_to_which_the_indices_refer": {"a_ang": 3.107, "b_ang": 3.107, "c_ang": 4.979, "alpha": 90.0, "beta": 90.0, "gamma": 120.0}, "bulk_modulus_at_fixed_shape_and_sites_GPa": 211, "unstrained_gap_eV": 4.91}, "structures_r2SCAN": {"about": "The atoms are those nearest the guest, in Å from it, with z along the fault's normal.", "cell_ang": [[9.958, 0.0, 0.0], [0.0, 10.763, 0.0], [-2.489, 0.0, 23.493]], "at_a_height_of_-0.9_ang": ["O 0.000 0.000 0.000", "Al -0.628 0.877 -1.538", "Al 1.950 -0.066 0.012", "Al -0.634 -0.070 1.871", "Al -0.652 -1.941 0.035", "N -0.023 -1.872 1.794", "N 2.444 0.836 -1.505", "N -0.023 2.630 -1.482", "N -2.496 0.827 -1.487", "N 2.441 0.027 1.810", "N -0.029 -0.051 -3.039", "N -2.499 0.029 1.799", "N 2.452 -1.901 0.014", "N -0.024 -2.725 -1.501", "Al -3.137 -0.051 0.015", "N -2.515 -1.899 0.017", "Al 1.883 -1.839 1.827", "N -0.024 0.845 3.340"], "at_the_reference": ["O 0.000 0.000 0.000", "Al -0.617 -1.853 0.000", "Al -0.617 0.927 1.607", "Al -0.617 0.927 -1.607", "Al 1.969 0.000 0.000", "N 2.459 0.894 1.549", "N 2.459 0.894 -1.549", "N 2.459 -1.790 0.000", "N -2.487 0.889 1.538", "N -2.487 0.888 -1.538", "N -2.488 -1.778 0.000", "N -0.007 -0.006 3.089", "N -0.007 -0.006 -3.089", "N -0.008 -2.675 1.549", "N -0.008 -2.675 -1.549", "N -0.008 2.681 1.540", "N -0.008 2.681 -1.540", "Al -3.117 0.000 0.000"]}, "run_times": ["r²SCAN relaxation of the perfect crystal, in the DFT code (4 atoms): 10 s on 8 vCPUs (AMD EPYC).", "a search of a boundary's structures on the learned potential PET-MAD (60 atoms): 63 s on 16 vCPUs (AMD EPYC).", "r²SCAN relaxation of a fault, with single points of it and of the perfect crystal, in the DFT code (60 atoms): 410 s on 16 vCPUs (AMD EPYC).", "a search of a guest's sites and forms on the learned potential PET-MAD (240 atoms): 95 s on 16 vCPUs (AMD EPYC).", "r²SCAN runs of the wide cell without a guest, in the DFT code, 2 runs (240 atoms): 17 to 88 s each on 16 vCPUs (AMD EPYC, Intel Xeon).", "r²SCAN relaxation and single point of a guest at one site, in the DFT code, 6 runs (240 atoms): 224 to 579 s each on 16 vCPUs (AMD EPYC, Intel Xeon).", "HSE06 single points on r²SCAN's structures, in the DFT code (240 atoms): 56 s on one H100.", "PBEsol search for the perfect crystal's volume, in the DFT code (4 atoms): 4 s on 8 vCPUs (AMD EPYC).", "PBEsol single points on r²SCAN's structures, in the DFT code, 3 runs (240 atoms): 132 to 174 s each on 16 vCPUs (AMD EPYC 9755, Intel Xeon 6975P-C)."]}